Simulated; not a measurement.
{"series": "Single impacts of O on bare Cu(111), along the normal, aimed at point 1 of an evenly scattered sequence", "what_changes": "the impact's energy", "about": "These values are gathered from the members' own records, and the series may have further members that aren't given here. A pair of members is compared in the methods that have both. The methods disagree on it if two put it in opposite orders, each by more than any stated margin, and it's otherwise too close to tell if one is within that margin. Signs are counted likewise. A percentage is null where the mean size is within the margin. Agreement between methods doesn't show that they're right.", "quantities": [{"quantity": "the share of its energy that the projectile takes away, in %", "methods_and_checks": ["Each value is from one trajectory of a neutral atom into a slab at rest, by Born–Oppenheimer dynamics in VASP in the functional that is named. It hasn't been checked against measurements. The periodic cells are small, which can change what leaves and the damage. Such cells were tested against much larger ones with Ar, on a learned potential. Where either cell lost an atom off its top, both lost as many in about 70%. The counts of broken bonds differed by 28% of their mean. Bonds are judged by distance."], "members": [{"member": "5 eV", "note": "In r²SCAN: The O stays, and once relaxed lies 1.3 Å above the host's top, bonded to 3 Cu (1.89 to 1.90 Å). Nothing leaves within 277 fs. Once relaxed, the slab's remaining atoms are within 0.2 Å of their places, and no bond between them is broken or new. Its own record lists a doubt.", "r²SCAN": 0.0}, {"member": "25 eV", "note": "In r²SCAN: The O is reflected, and keeps 9.70 eV (38.8% of its energy). Nothing else leaves within 526 fs. No bond is left broken or new. Its own record lists a doubt.", "r²SCAN": 38.8}]}, {"quantity": "the projectile's greatest depth beneath the host's highest atom, in Å", "methods_and_checks": ["Each value is from one trajectory of a neutral atom into a slab at rest, by Born–Oppenheimer dynamics in VASP in the functional that is named. It hasn't been checked against measurements."], "members": [{"member": "5 eV", "note": "Its own record lists a doubt.", "r²SCAN": -0.93}, {"member": "25 eV", "note": "Its own record lists a doubt.", "r²SCAN": -0.48}]}, {"quantity": "the greatest kinetic energy of any of the slab's atoms, in eV", "methods_and_checks": ["Each value is from one trajectory of a neutral atom into a slab at rest, by Born–Oppenheimer dynamics in VASP in the functional that is named. It hasn't been checked against measurements."], "members": [{"member": "5 eV", "note": "Its own record lists a doubt.", "r²SCAN": 2.91}, {"member": "25 eV", "note": "Its own record lists a doubt.", "r²SCAN": 8.48}]}, {"quantity": "the potential energy at the step with the greatest force on the projectile, in eV", "methods_and_checks": ["Single points in VASP on structures from one r²SCAN trajectory for each member, counted from the slab at rest and the projectile far away. All the methods share those structures, and what an impact leaves is partly chance, so their agreement doesn't make a jump between members a trend. No such energy has been checked against a measurement."], "members": [{"member": "5 eV", "note": "Its own record lists a doubt.", "r²SCAN": 1.11, "r²SCAN+rVV10": 1.01, "PBEsol": 0.38, "RPBE": 1.69}, {"member": "25 eV", "note": "Its own record lists a doubt.", "r²SCAN": 10.3, "r²SCAN+rVV10": 10.19, "PBEsol": 9.36, "RPBE": 11.03}], "agreement": {"margin": 0.2, "all methods": {"on_each_member's_sign": {"agree": 2, "disagree": 0}, "on_each_pair's_order": {"agree": 1, "disagree": 0}}, "r²SCAN+rVV10 against r²SCAN": {"on_each_member's_sign": {"agree": 2, "disagree": 0}, "on_each_pair's_order": {"agree": 1, "disagree": 0}, "mean_difference": -0.105, "mean_absolute_difference_as_percent_of_the_mean_size": 1.8, "mean_absolute_difference_in_changes_between_members_as_percent_of_their_mean_size": 0.1}, "PBEsol against r²SCAN": {"on_each_member's_sign": {"agree": 2, "disagree": 0}, "on_each_pair's_order": {"agree": 1, "disagree": 0}, "mean_difference": -0.835, "mean_absolute_difference_as_percent_of_the_mean_size": 14.6, "mean_absolute_difference_in_changes_between_members_as_percent_of_their_mean_size": 2.3}, "RPBE against r²SCAN": {"on_each_member's_sign": {"agree": 2, "disagree": 0}, "on_each_pair's_order": {"agree": 1, "disagree": 0}, "mean_difference": 0.655, "mean_absolute_difference_as_percent_of_the_mean_size": 11.5, "mean_absolute_difference_in_changes_between_members_as_percent_of_their_mean_size": 1.6}}}]}